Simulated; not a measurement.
{"formula": "Sr(AsF6)(BF4)", "space_group": "Pnma", "property": "phonon spectrum", "method": {"name": "harmonic phonons by finite displacements in r²SCAN", "program": "Our DFT code for the forces and phonopy 4.13 for the interpolation, with our own scripts for the force constants and sums", "known_error": "In our tests of r²SCAN, 11 of 136 crystals with a measured structure had an imaginary mode, and in 7 crystals whose lowest mode was at 20i to 73i cm⁻¹, VASP's lay within 9 cm⁻¹ of it."}, "notes": ["The force constants are from frozen waves at 8 distinct wavevectors, on a superlattice that is at least 12 Å across.", "The LO–TO splitting is from Born charges and ε∞ found by perturbation theory in our DFT code with r²SCAN.", "The optical frequencies at Γ are without the shift of the longitudinal modes.", "The zone's boundary is listed only where a wave doubles the cell.", "The dispersion's lines are in the reciprocal axes of the conventional cell, and run from Γ up to the wave that doubles the primitive cell. A point with * is interpolated, which is least sure for the lowest branches, and can make a real mode imaginary. At ζ = 0 the longitudinal modes have their shift for that direction. Only the lowest and the highest modes are listed, and … stands for the rest.", "A negative frequency is an imaginary one.", "Wavevectors q are in the reciprocal axes of the conventional cell.", "The remaining notes are on the crystal's structure and ground state.", "The gap of a halide in r²SCAN is typically 25 to 35% too narrow, by our tests."], "caution": "Some of these results are doubtful; see the notes after them.", "structure": {"cell": {"a": 10.193, "b": 6.051, "c": 11.498}, "sites": [["Sr", "4c", 0.2354, 0.25, 0.1131], ["B", "4c", 0.3616, 0.25, 0.4288], ["As", "4c", 0.4819, 0.25, 0.8043], ["F", "4c", -0.0016, 0.25, 0.0688], ["F", "4c", 0.0781, 0.25, 0.8174], ["F", "4c", 0.3198, 0.25, 0.3129], ["F", "4c", 0.386, 0.25, 0.9293], ["F", "8d", 0.0799, 0.0454, 0.6326], ["F", "8d", 0.1193, 0.5463, 0.245], ["F", "8d", 0.1868, 0.5627, 0.9854]], "relaxed_in": "r²SCAN", "starting_structure": "a guess, made by putting other elements into another crystal's structure, and relaxing or resizing it with learned potentials"}, "values": {"has_imaginary_modes": true, "most_imaginary_frequency_cm-1": -39, "most_imaginary_at": "Γ", "highest_frequency_cm-1": 1146, "optical_frequencies_at_gamma_cm-1": [-39, -32, -17, 38, 41, 42, 49, 53, 54, 55, 59, 60, 62, 63, 64, 65, 65, 66, 69, 73, 76, 79, 79, 80, 80, 85, 86, 87, 87, 88, 91, 94, 97, 97, 100, 102, 103, 107, 110, 111, 115, 121, 122, 136, 140, 143, 145, 151, 152, 160, 161, 167, 168, 173, 177, 180, 184, 228, 228, 229, 230, 230, 230, 231, 231, 243, 244, 244, 244, 333, 335, 340, 341, 341, 344, 346, 346, 351, 352, 353, 355, 355, 356, 357, 357, 357, 358, 358, 358, 373, 376, 377, 379, 381, 381, 381, 384, 388, 391, 394, 398, 527, 528, 528, 528, 528, 530, 530, 531, 534, 535, 539, 540, 544, 546, 549, 550, 561, 564, 573, 588, 656, 658, 660, 661, 661, 663, 674, 678, 679, 680, 685, 687, 725, 728, 738, 745, 806, 806, 809, 810, 1046, 1046, 1051, 1052, 1054, 1054, 1057, 1067, 1068, 1094, 1108, 1120], "highest_longitudinal_frequency_at_gamma_cm-1": 1146, "frequencies_at_zone_boundary_cm-1": {"q = (1/2, 0, 1/2)": [-26, -26, 32, 32, 40, 40, 43, 43, 48, 48, 50, 50, 50, 50, 54, 54, 57, 57, 58, 58, 68, 68, 73, 73, 75, 75, 81, 81, 89, 89, 93, 93, 94, 94, 97, 97, 100, 100, 103, 103, 106, 106, 111, 111, 116, 116, 120, 120, 152, 152, 157, 157, 161, 161, 167, 167, 188, 188, 189, 189, 228, 228, 230, 230, 230, 230, 230, 230, 243, 243, 245, 245, 334, 334, 340, 340, 343, 343, 346, 346, 352, 352, 353, 353, 356, 356, 357, 357, 357, 357, 358, 358, 379, 379, 379, 379, 382, 382, 383, 383, 393, 393, 395, 395, 527, 527, 529, 529, 529, 529, 530, 530, 535, 535, 540, 540, 547, 547, 548, 548, 563, 563, 581, 581, 658, 658, 661, 661, 673, 673, 675, 675, 681, 681, 684, 684, 734, 734, 742, 742, 806, 806, 809, 809, 1046, 1046, 1052, 1052, 1053, 1053, 1060, 1060, 1086, 1086, 1136, 1136], "q = (0, 0, 1/2)": [-25, -25, 21, 21, 33, 33, 34, 34, 41, 41, 44, 44, 59, 59, 60, 60, 60, 60, 64, 64, 66, 66, 74, 74, 78, 78, 84, 84, 86, 86, 91, 91, 91, 91, 97, 97, 99, 99, 104, 104, 107, 107, 116, 116, 117, 117, 129, 129, 148, 148, 151, 151, 161, 161, 168, 168, 173, 173, 204, 204, 228, 228, 229, 229, 230, 230, 231, 231, 242, 242, 245, 245, 334, 334, 340, 340, 343, 343, 346, 346, 351, 351, 354, 354, 356, 356, 356, 356, 358, 358, 358, 358, 374, 374, 378, 378, 383, 383, 386, 386, 391, 391, 397, 397, 527, 527, 528, 528, 529, 529, 531, 531, 535, 535, 540, 540, 545, 545, 550, 550, 562, 562, 582, 582, 656, 656, 661, 661, 662, 662, 679, 679, 681, 681, 690, 690, 727, 727, 748, 748, 806, 806, 809, 809, 1046, 1046, 1053, 1053, 1056, 1056, 1066, 1066, 1094, 1094, 1123, 1123], "q = (1/2, 0, 0)": [-13, -13, 16, 16, 27, 27, 36, 36, 44, 44, 48, 48, 51, 51, 55, 55, 63, 63, 68, 68, 71, 71, 75, 75, 75, 75, 77, 77, 84, 84, 89, 89, 94, 94, 94, 94, 97, 97, 100, 100, 106, 106, 114, 114, 116, 116, 148, 148, 151, 151, 154, 154, 161, 161, 167, 167, 179, 179, 190, 190, 228, 228, 229, 229, 230, 230, 230, 230, 243, 243, 244, 244, 334, 334, 340, 340, 343, 343, 346, 346, 352, 352, 354, 354, 356, 356, 357, 357, 358, 358, 358, 358, 378, 378, 379, 379, 382, 382, 383, 383, 391, 391, 396, 396, 527, 527, 529, 529, 529, 529, 530, 530, 535, 535, 540, 540, 547, 547, 548, 548, 562, 562, 581, 581, 658, 658, 661, 661, 672, 672, 675, 675, 681, 681, 687, 687, 734, 734, 740, 740, 806, 806, 809, 809, 1046, 1046, 1052, 1052, 1054, 1054, 1060, 1060, 1087, 1087, 1133, 1133], "q = (0, 1/2, 1/2)": [-4, -4, 25, 25, 37, 37, 49, 49, 54, 54, 56, 56, 59, 59, 61, 61, 67, 67, 67, 67, 73, 73, 75, 75, 81, 81, 81, 81, 83, 83, 85, 85, 90, 90, 92, 92, 94, 94, 100, 100, 103, 103, 109, 109, 119, 119, 141, 141, 142, 142, 151, 151, 165, 165, 166, 166, 178, 178, 179, 179, 228, 228, 228, 228, 231, 231, 232, 232, 244, 244, 244, 244, 338, 338, 340, 340, 340, 340, 342, 342, 352, 352, 353, 353, 355, 355, 357, 357, 359, 359, 359, 359, 373, 373, 380, 380, 381, 381, 388, 388, 391, 391, 398, 398, 526, 526, 527, 527, 531, 531, 532, 532, 537, 537, 537, 537, 547, 547, 559, 559, 568, 568, 578, 578, 656, 656, 665, 665, 666, 666, 678, 678, 680, 680, 692, 692, 727, 727, 734, 734, 807, 807, 807, 807, 1043, 1043, 1049, 1049, 1060, 1060, 1065, 1065, 1104, 1104, 1111, 1111], "q = (1/2, 1/2, 1/2)": [14, 14, 14, 14, 40, 40, 40, 40, 55, 55, 55, 55, 61, 61, 61, 61, 65, 65, 65, 65, 71, 71, 71, 71, 78, 78, 78, 78, 84, 84, 84, 84, 93, 93, 93, 93, 101, 101, 101, 101, 107, 107, 107, 107, 134, 134, 134, 134, 143, 143, 143, 143, 164, 164, 164, 164, 178, 178, 178, 178, 228, 228, 228, 228, 231, 231, 231, 231, 244, 244, 244, 244, 339, 339, 339, 339, 341, 341, 341, 341, 352, 352, 352, 352, 356, 356, 356, 356, 359, 359, 359, 359, 379, 379, 379, 379, 384, 384, 384, 384, 394, 394, 394, 394, 526, 526, 526, 526, 532, 532, 532, 532, 536, 536, 536, 536, 554, 554, 554, 554, 572, 572, 572, 572, 661, 661, 661, 661, 675, 675, 675, 675, 682, 682, 682, 682, 730, 730, 730, 730, 807, 807, 807, 807, 1044, 1044, 1044, 1044, 1061, 1061, 1061, 1061, 1110, 1110, 1110, 1110], "q = (1/2, 1/2, 0)": [15, 15, 15, 15, 40, 40, 40, 40, 57, 57, 57, 57, 60, 60, 60, 60, 65, 65, 65, 65, 72, 72, 72, 72, 79, 79, 79, 79, 87, 87, 87, 87, 93, 93, 93, 93, 100, 100, 100, 100, 107, 107, 107, 107, 130, 130, 130, 130, 142, 142, 142, 142, 167, 167, 167, 167, 177, 177, 177, 177, 228, 228, 228, 228, 231, 231, 231, 231, 244, 244, 244, 244, 339, 339, 339, 339, 341, 341, 341, 341, 352, 352, 352, 352, 356, 356, 356, 356, 359, 359, 359, 359, 379, 379, 379, 379, 385, 385, 385, 385, 393, 393, 393, 393, 526, 526, 526, 526, 531, 531, 531, 531, 537, 537, 537, 537, 554, 554, 554, 554, 573, 573, 573, 573, 662, 662, 662, 662, 677, 677, 677, 677, 681, 681, 681, 681, 730, 730, 730, 730, 807, 807, 807, 807, 1045, 1045, 1045, 1045, 1062, 1062, 1062, 1062, 1109, 1109, 1109, 1109], "q = (0, 1/2, 0)": [16, 16, 18, 18, 36, 36, 49, 49, 53, 53, 56, 56, 64, 64, 64, 64, 65, 65, 69, 69, 70, 70, 74, 74, 78, 78, 84, 84, 85, 85, 86, 86, 88, 88, 93, 93, 95, 95, 103, 103, 103, 103, 110, 110, 122, 122, 137, 137, 140, 140, 146, 146, 158, 158, 174, 174, 178, 178, 179, 179, 228, 228, 228, 228, 231, 231, 232, 232, 244, 244, 245, 245, 338, 338, 340, 340, 340, 340, 342, 342, 352, 352, 353, 353, 355, 355, 358, 358, 358, 358, 359, 359, 373, 373, 381, 381, 382, 382, 389, 389, 392, 392, 395, 395, 526, 526, 527, 527, 531, 531, 532, 532, 537, 537, 537, 537, 547, 547, 557, 557, 570, 570, 577, 577, 656, 656, 664, 664, 669, 669, 679, 679, 679, 679, 691, 691, 727, 727, 732, 732, 807, 807, 807, 807, 1042, 1042, 1051, 1051, 1062, 1062, 1063, 1063, 1106, 1106, 1107, 1107]}, "dispersion_cm-1": {"(ζ, 0, 0)": {"ζ = 0": [-39, -32, -17, 0, 0, 0, 38, 41, 42, 49, 53, 54, 55, 59, 60, 62, 63, "…", 1068, 1082, 1094, 1108, 1146], "ζ = 1/4*": [-33, -26, -7, 19, 22, 30, 31, 39, 42, 44, 51, 51, 52, 54, 58, "…", 1064, 1084, 1090, 1118, 1143], "ζ = 1/2": [-13, -13, 16, 16, 27, 27, 36, 36, 44, 44, 48, 48, 51, 51, 55, 55, 63, 63, 68, 68, 71, 71, 75, 75, 75, 75, 77, 77, 84, 84, "…", 1052, 1052, 1054, 1054, 1060, 1060, 1087, 1087, 1133, 1133]}, "(0, ζ, 0)": {"ζ = 0": [-39, -32, -17, 0, 0, 0, 38, 41, 42, 49, 53, 54, 55, 59, 60, 62, 63, "…", 1068, 1094, 1104, 1108, 1120], "ζ = 1/4*": [-20, -16, 27, 29, 29, 36, 36, 36, 40, 45, 53, 54, 57, 59, 60, 61, "…", 1069, 1099, 1107, 1107, 1109], "ζ = 1/2": [16, 16, 18, 18, 36, 36, 49, 49, 53, 53, 56, 56, 64, 64, 64, 64, 65, 65, 69, 69, 70, 70, 74, 74, 78, 78, 84, 84, 85, 85, 86, 86, "…", 1051, 1051, 1062, 1062, 1063, 1063, 1106, 1106, 1107, 1107]}, "(0, 0, ζ)": {"ζ = 0": [-39, -32, -17, 0, 0, 0, 38, 41, 42, 49, 53, 54, 55, 59, 60, 62, 63, "…", 1068, 1092, 1094, 1120, 1124], "ζ = 1/4*": [-36, -25, -10, 17, 20, 26, 31, 39, 41, 48, 49, 51, 55, 55, 55, "…", 1067, 1092, 1094, 1121, 1124], "ζ = 1/2": [-25, -25, 21, 21, 33, 33, 34, 34, 41, 41, 45, 45, 59, 59, 60, 60, 60, 60, 64, 64, 66, 66, 75, 75, 78, 78, 84, 84, 86, 86, "…", 1053, 1053, 1056, 1056, 1066, 1066, 1093, 1093, 1123, 1123]}}, "density_of_states": {"bin_width_cm-1": 100, "percent_of_modes": [23, 14, 8, 21, 0, 13, 8, 3, 3, 0, 6, 2], "percent_imaginary": 1.0}, "mean_frequency_cm-1": null, "zero_point_energy_meV_per_atom": null, "vibrational_entropy_J_per_K_mol_atoms": null, "isochoric_heat_capacity_J_per_K_mol_atoms": null}, "ground_state": {"method": "r²SCAN", "program": "our DFT code", "energy_above_hull_meV_per_atom": 0, "magnetic_order": "none"}, "notes_on_the_results": {"notes": ["There are imaginary modes at 5 of the 8 wavevectors that were calculated. The lowest calculated mode is 39i cm⁻¹ at Γ. It has 100% of its kinetic energy on F. F moves furthest. So the crystal would distort at 0 K, unless zero-point motion prevents it. Heat can make such a structure stable, which harmonic phonons can't show.", "The sums over the modes don't count as values, since they need every mode to be real. With every imaginary mode, which is 1.0% of all, taken as a real one of the same size, the sums over the zone give a mean frequency of 372 cm⁻¹, a zero-point energy of 69.1 meV per atom, and at 298 K an entropy of 25.0 and a heat capacity of 18.6 J/(K·mol of atoms). The lowest gap in the spectrum runs from 217 to 228 cm⁻¹."]}, "run_times": {"this_property": ["Our DFT code, r²SCAN single point (52 atoms, 16 k-points): 46 s on 4 vCPUs (Intel Xeon).", "Our DFT code, r²SCAN single point, 196 runs: from 10 s (52 atoms, 16 k-points) to 2.1 min (104 atoms, 8 k-points) on 16 vCPUs, summing to 2.0 h.", "Our DFT code, r²SCAN DFPT permittivity and Born charges with their ground state (52 atoms, 16 k-points, further k-points of its own for the field's response): 27 s on 16 vCPUs (AMD EPYC).", "phonopy, phonon spectrum and thermal properties from given force constants (52 atoms): 15 s on 4 vCPUs (AMD EPYC).", "phonopy, phonon density of states from given force constants (52 atoms): 5 s on 4 vCPUs (AMD EPYC).", "phonopy, phonon dispersion from given force constants (52 atoms): 3 s on 4 vCPUs (AMD EPYC).", "Together these used 33 vCPU-hours."]}}